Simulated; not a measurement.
{"material": "P4/mmm MnPt(101) on Pna2₁ BeSiN₂(100)", "family": "metals on semiconductors and insulators", "design": {"substrate": "BeSiN2", "film": "MnPt", "fit": 1}, "method": "One abrupt interface between two stoichiometric slabs in vacuum, at 0 K, with the film strained to the substrate. Indices are on the axes of each space group's standard setting. Each crystal was relaxed beforehand in r²SCAN+rVV10 in VASP. The learned potential PET-MAD ranked its faces and endings, and with D3 chose the arrangement, and but for magnetic metals and some other magnets set the film's thinning and inner displacements and each slab's far face, which DFT holds as they are. r²SCAN+rVV10 in our DFT code (PAW, 480 eV, dipole correction) relaxed up to 6 Å on each side of the interface, and the same atoms of each slab alone, for up to three pairs of endings. The values are those of the pair with the highest work of separation less the cost of its two cuts, which is the potential's less what the bare slabs gain in DFT. Band edges are those of the unstrained bulk crystals in HSE06, plus any spin–orbit shift from r²SCAN in VASP, lined up by the atoms' potentials in each slab's middle, and followed to the interface along any field there.", "check_against_measurements": {"summary": "The barriers were compared with published measurements on 249 pairs, whatever face was measured and with a pair's two barriers related by its measured gap, and were 0.45 eV off for electrons and 0.53 for holes (root mean square), with the largest misses on wide gaps. Their differences between two substrates under one metal beat predicting none, though for electrons only narrowly without the gaps of over 5 eV, but those between two metals on one substrate didn't: they were 0.44 eV off against 0.38, though 70% of those measured at 0.2 eV or more had the right sign. The works were compared with those of 62 pairs, mostly from liquid drops on ceramics or glass and then raised by 28% (the median by which the solid metals' calculated surface energies exceed their liquids' measured surface tensions), and were 0.76 J/m² too high on average, most of all on nitrides, SiC and diamond, and their differences were worse than predicting none (1.04 against 0.54 J/m²). The dipole is unchecked. Where two metals' barriers were calculated to differ by 0.65 eV or more, the measured difference was typically a third of that, so a ranking of metals is the calculation's, and may not hold in real contacts. The 25 electron barriers that were calculated at 0.6 eV or less, with 1.5 eV or more for holes, were 0.5 eV too low on average. About a fifth of the library was added after this comparison: most of its magnets, ordered alloys and semimetals, every crystal of over 24 atoms, and those with Pr, Nd or a noble gas. Eleven electron barriers with those metals, seven of them Cr's, were then 0.77 eV off, or 0.43 without Cr on BN, which was 2.2 eV too low. Three more were stopped unfinished.", "properties": {"electron barrier": {"bar": "missed, with an error in a change of substrate of 0.63 eV, against a bar of 0.40 and 1.31 for predicting no change", "least_change_taken_as_resolved": "0.65 eV"}, "hole barrier": {"bar": "missed, with an error in a change of substrate of 0.80 eV, against a bar of 0.40 and 1.71 for predicting no change", "least_change_taken_as_resolved": "0.8 eV"}}, "failed": {"a barrier's change between two metals on one substrate": "an error of 0.44 eV, against a bar of 0.40 and 0.38 for predicting no change", "work of separation": "an error in a change of 1.04 J/m², against a bar of 0.45 and 0.54 for predicting no change"}}, "known_limit": "Against measurements of liquid metals on crystals with a gap, this method's works of separation did worse than predicting no change. They are those of ideal, clean faces, and can be many times the measured ones, above all on diamond, SiC and nitrides.", "warnings": ["r²SCAN often makes a magnetic metal's moments too large, as it may MnPt's.", "Nothing tests how far the two crystals would react in time, or whether this interface could be grown. Other faces, endings or oxygen contents can give very different values."], "caution": "Some of these results are doubtful; see the notes after them.", "substrate": {"formula": "BeSiN2", "space_group": "Pna2_1", "lattice_lengths_A": [4.969, 5.739, 4.672], "face": "(100)", "cells_in_the_ending": 1, "outer_planes_before_relaxing": "BeSiN₂, BeSiN₂ at 0.8 Å, BeSiN₂ at 2.5 Å", "on_the_relaxed_bare_face": "each element's outermost atom lies at a depth of 0.0 Å for N, 0.2 Å for Be and 0.2 Å for Si", "hse06_gap_eV": 6.5, "r2scan_rvv10_gap_without_spin_orbit_coupling_eV": 5.76, "spin_orbit_coupling_included": false, "bare_ionisation_energy_eV": 7.56, "bare_electron_affinity_eV": 1.06}, "film": {"formula": "MnPt", "space_group": "P4/mmm", "lattice_lengths_A": [2.826, 2.826, 3.649], "face": "(101)", "cells_in_the_ending": 1, "outer_planes_before_relaxing": "Mn₂Pt₂, Mn₂Pt₂ at 2.2 Å", "on_the_relaxed_bare_face": "each element's outermost atom lies at a depth of 0.0 Å for Mn and 0.1 Å for Pt", "note": "The lattice lengths are the unstrained crystal's, and the bare levels the strained film's.", "bare_work_function_eV": 4.96}, "fit": "2 cells of MnPt(101) on 2 of BeSiN₂(100), with [010] along [010], in 53.6 Å² and 160 atoms; the film is strained by +1.6% and +1.2% in the plane and −1.5% along its normal", "values": {"electron_barrier_eV": 3.93, "hole_barrier_eV": 2.57, "work_of_separation_J_per_m2": 3.17, "shortest_distance_across_A": 1.96, "interface_dipole_eV": -0.03}, "standard_errors": {}, "definitions": {"electron_barrier_eV": "The substrate's conduction edge less the Fermi level.", "hole_barrier_eV": "The Fermi level less the substrate's valence edge.", "work_of_separation_J_per_m2": "The energy to part the interface into two relaxed slabs, with the film still strained.", "shortest_distance_across_A": "The shortest distance between an atom of the substrate and one of the film.", "interface_dipole_eV": "How far joining raises the film's levels against the substrate's, from where a common vacuum level puts them."}, "search": ["the learned potential PET-MAD, with D3's dispersion, relaxed 32 placings, and has a work of separation of 3.93 J/m² for this one", "BeSiN₂ ends, before relaxing and in one cell of its face, in BeSiN₂, BeSiN₂ at 0.8 Å, BeSiN₂ at 2.5 Å", "MnPt ends, before relaxing and in one cell of its face, in Mn₂Pt₂, Mn₂Pt₂ at 2.2 Å", "MnPt's (101) is (111) on the fcc-like axes that are often used for it", "the potential has no spin, and was given V in place of Mn", "in the search, magnetic MnPt kept its bulk's structure throughout"], "other_endings": [], "bonding": "shortest distance across 1.96 Å (Mn–N, the film's atom first); contacts within 1.17 times their covalent radii and 0.7 Å of both atoms' shortest: Mn–N 7.5 per nm² at 1.96–2.06 Å, Pt–Si 7.5 per nm² at 2.45–2.70 Å, Mn–Si 3.7 per nm² at 2.72 Å", "magnetism": ["bulk MnPt is antiferromagnetic, with 4.0 µB on Mn, which came lowest from 6 collinear starts in VASP's r²SCAN before it was relaxed, by 72 meV for each magnetic atom; longer and non-collinear orders weren't tried, and the real crystal's may differ", "in our DFT code's spheres, which differ from VASP's, its magnetic atoms nearest the interface have 3.4 to 3.6 µB on Mn, against 4.2 µB on Mn at the bare face; inside the slab they have 4.0 µB on Mn", "MnPt's cells are counted as magnetic ones, and its slab's moments needn't cancel", "with spins started as in the bulk, the joined cell has 0.0 µB, and its parts 0.0"], "moments_of_the_structures_atoms_bohr_magnetons": [-0.0, 0.0, 0.0, -0.0, 0.0, -0.0, -0.0, 0.0, 0.0, 0.0, -0.0, 0.0, -0.0, 0.0, -0.0, -0.0, -0.0, 0.0, -0.0, 0.0, 0.0, 0.0, 0.0, -0.0, 0.0, -0.0, 0.0, 0.0, -0.0, 0.0, 0.0, -0.0, -0.0, 0.0, -0.0, 0.0, -0.0, 0.0, 0.0, 0.0, -0.0, 0.0, 0.0, 0.0, -0.0, 0.0, -0.0, -0.0, 0.0, 0.0, 0.0, 0.01, 0.01, -0.0, 0.0, -0.01, -0.0, -0.0, 0.0, -0.0, 0.0, 0.0, 0.0, -0.0, 0.0, -0.0, 0.0, -0.0, 0.0, 0.0, -0.0, 0.0, 0.0, -0.0, 0.0, -0.0, -0.0, -0.0, -0.0, 0.0, -0.0, 0.0, -0.0, -0.0, 0.0, -0.0, -0.0, 0.0, 0.0, -0.0, 0.0, -0.0, 0.0, -0.0, -0.0, -0.0, 0.0, -0.0, -0.0, -0.0, 0.0, -0.0, 0.0, 0.0, -0.0, -0.0, -0.0, -0.01, -0.01, 0.0, -0.0, 0.01, 4.2, 0.0, -4.2, 0.0, 4.06, 0.0, -4.06, -0.0, 4.04, -0.0, -4.04, 0.0, 4.06, 0.0, -4.06, 0.0, 4.01, 0.0, -4.01, 0.01, 3.55, -0.0, -3.55, 0.0, 4.2, -0.0, -4.2, -0.0, 4.06, 0.0, -4.06, -0.0, 4.04, -0.0, -4.04, 0.0, 4.05, -0.0, -4.05, -0.0, 4.0, -0.01, -4.0, -0.0, 3.41, 0.02, -3.41, -0.02], "structure": {"cell_A": [[0.0, 5.739, 0.0], [-9.344, 0.0, 0.0], [0.0, 0.0, 43.2]], "symbols": "N Si Be N N Be Si N Si N Be N N Be Si N Si N Be N N Be Si N N Si Be N N Be Si N Si N Be N N Be Si N Si N Be N N Be Si N Si N Be N N Be Si N N Si Be N N Be Si N Si N Be N N Be Si N Si N Be N N Be Si N N Si Be N N Be Si N Si N Be N N Be Si N Si N Be N N Be Si N Si N Be N N Be Si N Mn Pt Mn Pt Mn Pt Mn Pt Mn Pt Mn Pt Mn Pt Mn Pt Mn Pt Mn Pt Mn Pt Mn Pt Mn Pt Mn Pt Mn Pt Mn Pt Mn Pt Mn Pt Mn Pt Mn Pt Mn Pt Mn Pt Mn Pt Mn Pt", "substrate_atoms": 112, "positions_from_the_learned_potential_A": [[-4.04, 5.06, 7.26], [-2.45, 2.17, 7.49], [-2.5, 5.04, 7.48], [-4.07, 2.18, 7.28], [-1.71, 3.61, 7.92], [-4.65, 0.68, 7.9], [-4.62, 3.68, 7.96], [-1.75, 0.73, 8.05], [-2.34, 0.71, 9.74], [-4.11, 3.6, 9.69], [-2.37, 3.6, 9.8], [-4.07, 0.72, 9.77], [-1.73, 5.03, 10.51], [-4.66, 2.16, 10.51], [-4.65, 5.02, 10.53], [-1.77, 2.14, 10.53], [-2.33, 2.15, 12.18], [-4.11, 5.0, 12.18], [-2.33, 5.02, 12.19], [-4.08, 2.17, 12.21], [-1.75, 3.57, 12.99], [-4.67, 0.72, 13.01], [-4.67, 3.59, 13.02], [-1.77, 0.74, 13.02], [-4.11, 3.6, 14.66], [-2.33, 0.72, 14.66], [-2.33, 3.59, 14.67], [-4.08, 0.7, 14.69], [-1.75, 5.04, 15.48], [-4.67, 2.15, 15.49], [-4.67, 5.02, 15.51], [-1.77, 2.13, 15.51], [-2.33, 2.15, 17.15], [-4.11, 5.0, 17.15], [-2.33, 5.02, 17.16], [-4.08, 2.17, 17.18], [-1.75, 3.57, 17.96], [-4.67, 0.72, 17.98], [-4.67, 3.59, 17.99], [-1.77, 0.74, 17.99], [-2.33, 0.72, 19.62], [-4.1, 3.6, 19.63], [-2.33, 3.59, 19.64], [-4.08, 0.71, 19.66], [-1.74, 5.04, 20.44], [-4.68, 2.16, 20.43], [-4.67, 5.02, 20.44], [-1.77, 2.13, 20.48], [-2.32, 2.12, 22.14], [-4.08, 5.02, 22.07], [-2.33, 5.05, 22.14], [-4.07, 2.18, 22.13], [-1.72, 3.58, 22.89], [-4.72, 0.71, 22.82], [-4.65, 3.62, 22.97], [-1.74, 0.72, 22.97], [-8.72, 5.06, 7.26], [-7.12, 2.17, 7.49], [-7.17, 5.04, 7.48], [-8.74, 2.18, 7.28], [-6.38, 3.61, 7.92], [-9.33, 0.68, 7.9], [-9.3, 3.68, 7.96], [-6.42, 0.73, 8.05], [-7.01, 0.71, 9.74], [-8.79, 3.6, 9.69], [-7.04, 3.6, 9.8], [-8.74, 0.72, 9.77], [-6.41, 5.03, 10.51], [-9.33, 2.16, 10.51], [-9.32, 5.02, 10.53], [-6.44, 2.14, 10.53], [-7.01, 2.15, 12.18], [-8.78, 5.0, 12.18], [-7.01, 5.02, 12.19], [-8.75, 2.17, 12.21], [-6.42, 3.57, 12.99], [-9.34, 0.72, 13.01], [-9.34, 3.59, 13.02], [-6.44, 0.74, 13.02], [-8.78, 3.6, 14.66], [-7.01, 0.72, 14.66], [-7.01, 3.59, 14.67], [-8.75, 0.7, 14.69], [-6.42, 5.04, 15.48], [-9.34, 2.15, 15.49], [-9.34, 5.02, 15.51], [-6.44, 2.13, 15.51], [-7.01, 2.15, 17.15], [-8.78, 5.0, 17.15], [-7.01, 5.02, 17.16], [-8.75, 2.17, 17.18], [-6.42, 3.57, 17.96], [-9.34, 0.72, 17.98], [-9.34, 3.59, 17.99], [-6.44, 0.74, 17.99], [-7.0, 0.72, 19.62], [-8.78, 3.6, 19.63], [-7.0, 3.59, 19.64], [-8.75, 0.71, 19.66], [-6.41, 5.04, 20.44], [-0.01, 2.16, 20.43], [-0.0, 5.02, 20.44], [-6.44, 2.13, 20.48], [-6.99, 2.12, 22.14], [-8.75, 5.02, 22.07], [-7.0, 5.05, 22.14], [-8.74, 2.18, 22.13], [-6.4, 3.58, 22.89], [-0.05, 0.71, 22.82], [-9.32, 3.62, 22.97], [-6.41, 0.72, 22.97], [-2.41, 3.58, 35.94], [-0.07, 2.14, 35.94], [-7.08, 3.58, 35.94], [-0.07, 5.01, 35.94], [-8.83, 3.58, 33.74], [-1.82, 5.01, 33.74], [-4.16, 3.58, 33.74], [-1.82, 2.14, 33.74], [-5.91, 3.58, 31.54], [-3.57, 2.14, 31.54], [-1.24, 3.58, 31.54], [-3.57, 5.01, 31.54], [-2.99, 3.58, 29.34], [-0.65, 2.14, 29.34], [-7.66, 3.58, 29.34], [-0.65, 5.01, 29.34], [-0.07, 3.58, 27.14], [-2.4, 5.01, 27.14], [-4.74, 3.58, 27.14], [-2.4, 2.14, 27.14], [-6.49, 3.58, 24.94], [-4.16, 2.14, 24.94], [-1.82, 3.58, 24.94], [-8.83, 2.14, 24.94], [-7.08, 0.71, 35.94], [-4.74, 5.01, 35.94], [-2.41, 0.71, 35.94], [-4.74, 2.14, 35.94], [-4.16, 0.71, 33.74], [-6.49, 2.14, 33.74], [-8.83, 0.71, 33.74], [-6.49, 5.01, 33.74], [-1.24, 0.71, 31.54], [-8.25, 5.01, 31.54], [-5.91, 0.71, 31.54], [-8.25, 2.14, 31.54], [-7.66, 0.71, 29.34], [-5.33, 5.01, 29.34], [-2.99, 0.71, 29.34], [-5.33, 2.14, 29.34], [-4.74, 0.71, 27.14], [-7.08, 2.14, 27.14], [-0.07, 0.71, 27.14], [-7.08, 5.01, 27.14], [-1.82, 0.71, 24.94], [-8.83, 5.01, 24.94], [-6.49, 0.71, 24.94], [-4.16, 5.01, 24.94]], "relaxed_positions_A": [[-4.04, 5.06, 7.26], [-2.45, 2.17, 7.49], [-2.5, 5.04, 7.48], [-4.07, 2.18, 7.28], [-1.71, 3.61, 7.92], [-4.65, 0.68, 7.9], [-4.62, 3.68, 7.96], [-1.75, 0.73, 8.05], [-2.34, 0.71, 9.74], [-4.11, 3.6, 9.69], [-2.37, 3.6, 9.8], [-4.07, 0.72, 9.77], [-1.73, 5.03, 10.51], [-4.66, 2.16, 10.51], [-4.65, 5.02, 10.53], [-1.77, 2.14, 10.53], [-2.33, 2.15, 12.18], [-4.11, 5.0, 12.18], [-2.33, 5.02, 12.19], [-4.08, 2.17, 12.21], [-1.75, 3.57, 12.99], [-4.67, 0.72, 13.01], [-4.67, 3.59, 13.02], [-1.77, 0.74, 13.02], [-4.11, 3.6, 14.66], [-2.33, 0.72, 14.66], [-2.33, 3.59, 14.67], [-4.08, 0.7, 14.69], [-1.75, 5.04, 15.48], [-4.67, 2.15, 15.49], [-4.67, 5.02, 15.51], [-1.77, 2.13, 15.51], [-2.33, 2.15, 17.15], [-4.11, 5.0, 17.15], [-2.33, 5.02, 17.16], [-4.08, 2.17, 17.18], [-1.75, 3.57, 17.96], [-4.67, 0.72, 17.98], [-4.67, 3.59, 17.99], [-1.77, 0.74, 17.99], [-2.33, 0.72, 19.64], [-4.1, 3.6, 19.63], [-2.33, 3.59, 19.65], [-4.08, 0.71, 19.66], [-1.74, 5.03, 20.44], [-4.68, 2.16, 20.46], [-4.67, 5.02, 20.46], [-1.77, 2.14, 20.48], [-2.32, 2.13, 22.15], [-4.08, 5.03, 22.09], [-2.32, 5.04, 22.14], [-4.07, 2.2, 22.19], [-1.72, 3.58, 22.9], [-4.73, 0.72, 22.79], [-4.65, 3.66, 23.03], [-1.72, 0.71, 22.91], [-8.72, 5.06, 7.26], [-7.12, 2.17, 7.49], [-7.17, 5.04, 7.48], [-8.74, 2.18, 7.28], [-6.38, 3.61, 7.92], [-9.33, 0.68, 7.9], [-9.3, 3.68, 7.96], [-6.42, 0.73, 8.05], [-7.01, 0.71, 9.74], [-8.79, 3.6, 9.69], [-7.04, 3.6, 9.8], [-8.74, 0.72, 9.77], [-6.41, 5.03, 10.51], [-9.33, 2.16, 10.51], [-9.32, 5.02, 10.53], [-6.44, 2.14, 10.53], [-7.01, 2.15, 12.18], [-8.78, 5.0, 12.18], [-7.01, 5.02, 12.19], [-8.75, 2.17, 12.21], [-6.42, 3.57, 12.99], [-9.34, 0.72, 13.01], [-9.34, 3.59, 13.02], [-6.44, 0.74, 13.02], [-8.78, 3.6, 14.66], [-7.01, 0.72, 14.66], [-7.01, 3.59, 14.67], [-8.75, 0.7, 14.69], [-6.42, 5.04, 15.48], [-9.34, 2.15, 15.49], [-9.34, 5.02, 15.51], [-6.44, 2.13, 15.51], [-7.01, 2.15, 17.15], [-8.78, 5.0, 17.15], [-7.01, 5.02, 17.16], [-8.75, 2.17, 17.18], [-6.42, 3.57, 17.96], [-9.34, 0.72, 17.98], [-9.34, 3.59, 17.99], [-6.44, 0.74, 17.99], [-7.0, 0.72, 19.64], [-8.78, 3.6, 19.63], [-7.0, 3.59, 19.65], [-8.75, 0.71, 19.66], [-6.41, 5.03, 20.44], [-0.01, 2.17, 20.46], [0.0, 5.02, 20.46], [-6.45, 2.14, 20.48], [-6.99, 2.13, 22.15], [-8.75, 5.03, 22.09], [-7.0, 5.04, 22.14], [-8.74, 2.2, 22.19], [-6.39, 3.58, 22.9], [-0.06, 0.72, 22.79], [-9.32, 3.66, 23.03], [-6.4, 0.71, 22.91], [-2.31, 3.49, 36.08], [0.02, 2.05, 36.08], [-6.98, 3.49, 36.08], [0.02, 4.92, 36.08], [-8.74, 3.49, 33.88], [-1.73, 4.92, 33.88], [-4.06, 3.49, 33.88], [-1.73, 2.05, 33.88], [-5.81, 3.49, 31.68], [-3.48, 2.05, 31.68], [-1.14, 3.49, 31.68], [-3.48, 4.92, 31.68], [-2.9, 3.49, 29.44], [-0.57, 2.05, 29.48], [-7.57, 3.49, 29.44], [-0.57, 4.92, 29.48], [0.0, 3.48, 27.28], [-2.3, 4.94, 27.22], [-4.67, 3.48, 27.28], [-2.3, 2.05, 27.22], [-6.58, 3.49, 24.94], [-4.2, 2.02, 25.13], [-1.91, 3.49, 24.94], [-8.87, 2.02, 25.13], [-6.98, 0.62, 36.08], [-4.65, 4.92, 36.08], [-2.31, 0.62, 36.08], [-4.65, 2.05, 36.08], [-4.06, 0.62, 33.88], [-6.4, 2.05, 33.88], [-8.74, 0.62, 33.88], [-6.4, 4.92, 33.88], [-1.14, 0.62, 31.68], [-8.15, 4.92, 31.68], [-5.81, 0.62, 31.68], [-8.15, 2.05, 31.68], [-7.58, 0.62, 29.45], [-5.24, 4.92, 29.48], [-2.9, 0.62, 29.45], [-5.24, 2.05, 29.48], [-4.67, 0.61, 27.28], [-6.97, 2.05, 27.22], [-0.0, 0.61, 27.28], [-6.97, 4.94, 27.22], [-1.88, 0.61, 24.86], [-8.86, 4.86, 25.11], [-6.55, 0.61, 24.86], [-4.19, 4.86, 25.11]], "largest_force_eV_per_A": 0.061}, "notes_on_the_results": {"warnings": ["Alone, the slab of BeSiN₂ has states deep in its gap, as a face that isn't fully reconstructed does. Its bare levels, the dipole and the work may therefore be far from a real surface's, and so may the line-up where the crystals hardly bond."]}, "run_times": ["structure search with the learned potential PET-MAD and D3 (160 atoms): 399 s on 16 vCPUs (AMD EPYC).", "r²SCAN+rVV10 potentials and edges of a bulk crystal in our DFT code (16 atoms): 6 s on 16 vCPUs (AMD EPYC).", "HSE06 band edges of a bulk crystal in our DFT code (16 atoms): 7 s on 16 vCPUs (AMD EPYC).", "r²SCAN+rVV10 relaxation of a slab in our DFT code, 3 runs (48 to 160 atoms): 71 to 3,375 s each on 16 vCPUs (AMD EPYC, Intel Xeon).", "r²SCAN+rVV10 single point of a slab in our DFT code (160 atoms): 835 s on 60 vCPUs (Intel Xeon).", "r²SCAN+rVV10 single point of a slab in our DFT code, 2 runs (48 to 112 atoms): 71 to 89 s each on 16 vCPUs (AMD EPYC)."]}